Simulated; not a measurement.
{"formula": "Ba13Sn8Si6P22", "space_group": "I-42m", "property": "orbital make-up of the electronic states", "method": {"name": "r²SCAN+rVV10, with Löwdin's projections of the states", "program": "our DFT code", "known_error": "In our tests on 61 crystals, our DFT code and VASP agreed within 0.05 eV on a centre and 1 point on a share nine times in ten, but another choice of orbitals often changes a share by 10 to 60% of itself, and typically moves a centre by 0.1 eV, or by 0.3 for an early metal's d and 0.7 for a metal's p."}, "notes": ["Our DFT code projects the states on free atoms' orbitals, made orthogonal by Löwdin's method, and our own script averages over energy, so counts and shares are approximate.", "A shell's centre is the mean energy of the middle 80% of its filled states, over all its element's atoms, and its marks are the means around their 10% and 90% points. Its count includes its share of the bonds, so a formally empty shell has one too.", "Energies are from the valence-band top, and states are counted down to −17 eV. A shell may have gaps between its marks, so its centre is a mean and needn't be a level. Weight in a distant band can pull a mark far out, and the centre too.", "The shares of the highest filled and the lowest empty state are means over any states that are degenerate with them. Those within 0.3 eV can differ, since a flatter band nearby can outweigh that state.", "The rest of the states lies in shells that aren't named, such as most elements' outer s, or in no orbital, as between the atoms. Most metals' empty p shells aren't projected on, so their neighbours' counts and shares take in part of that weight.", "The empty d shell of Ba is projected on for the shares, and not for the counts.", "The d shell of Ba is wide enough to take in part of the neighbours' states, so its weight in the filled states can be too high.", "These states are calculated without spin–orbit coupling, which would split Ba 5p and Sn 5p."], "caution": "The crystal's structure or ground state is in some doubt; see the notes after the results.", "values": {"filled_shells": {"Ba 5p": {"electrons_per_atom": 6.0, "centre_eV": -13.39, "lower_mark_eV": -13.7, "upper_mark_eV": -12.5}, "Sn 5s": {"electrons_per_atom": 1.6, "centre_eV": -6.38, "lower_mark_eV": -10.8, "upper_mark_eV": -1.3}, "Sn 5p": {"electrons_per_atom": 2.4, "centre_eV": null, "lower_mark_eV": null, "upper_mark_eV": -0.8}, "Si 3p": {"electrons_per_atom": 2.5, "centre_eV": null, "lower_mark_eV": null, "upper_mark_eV": -2.3}, "P 3p": {"electrons_per_atom": 4.2, "centre_eV": -2.33, "lower_mark_eV": -6.1, "upper_mark_eV": -0.6}}, "shares_within_0.3_eV_of_the_valence_band_top_percent": {"P 3p": 67, "Ba 5d": 10, "Sn 5p": 9, "Sn 5s": 8, "Si 3p": 1, "the rest": 6}, "shares_within_0.3_eV_of_the_conduction_band_bottom_percent": {"Ba 5d": 42, "Sn 5p": 21, "P 3p": 15, "Sn 5s": 2, "Si 3p": 1, "the rest": 19}, "shares_of_the_highest_filled_state_percent": {"P 3p": 67, "Sn 5s": 9, "Ba 5d": 9, "Sn 5p": 8, "the rest": 6}, "shares_of_the_lowest_empty_state_percent": {"Ba 5d": 50, "Sn 5p": 20, "P 3p": 13, "Si 3p": 1, "the rest": 17}}, "structure": {"cell": {"a": 14.086, "c": 13.406}, "sites": [["Ba", "2a", 0, 0, 0], ["Ba", "8i", 0.1696, 0.1696, 0.3263], ["Ba", "16j", 0.1252, 0.3648, 0.5811], ["Sn", "16j", 0.0508, 0.2286, 0.83], ["Si", "4d", 0, 0.5, 0.25], ["Si", "8i", 0.084, 0.084, 0.597], ["P", "4e", 0, 0, 0.2928], ["P", "8g", 0.1837, 0, 0.5], ["P", "8i", 0.1712, 0.1712, 0.9657], ["P", "8i", 0.1765, 0.1765, 0.6948], ["P", "16j", 0.0919, 0.4019, 0.3425]], "relaxed_in": "r²SCAN+rVV10", "starting_structure": "a guess, made by putting other elements into another crystal's structure, and relaxing or resizing it with learned potentials"}, "ground_state": {"method": "r²SCAN+rVV10", "program": "our DFT code", "energy_above_hull_meV_per_atom": 0, "magnetic_order": "none"}, "notes_on_the_results": {"notes": ["Part of Sn 5p lies far down, among the s bands, which pull its lower mark down to −10.1 eV, and can pull its centre too, which comes out at −3.17 eV, so neither is given as a value.", "Part of Si 3p lies far down, among the s bands, which pull its lower mark down to −10.9 eV, and can pull its centre too, which comes out at −5.66 eV, so neither is given as a value.", "The highest energy at which Ba 5p holds most of the states is −13.09 eV, and the next band begins 0.35 eV above that.", "The remaining notes are on the crystal's structure and ground state.", "At its size, the gap in r²SCAN+rVV10 is typically 20 to 40% too narrow, by our tests, and can be under half the real one."]}, "run_times": {"this_property": ["Our DFT code, r²SCAN+rVV10 single point with density of states, 2 runs (49 atoms, 3×3×3 k-mesh, 6×6×6 k-mesh for the density of states): 6.0 to 6.8 min each on 16 vCPUs (AMD EPYC).", "Of these, the runs added for the analysis of the shells (methods run: r²SCAN+rVV10) used 95 vCPU-minutes.", "Of these, the runs added for the analysis of the band edges (methods run: r²SCAN+rVV10) used 1.8 vCPU-hours.", "A calculation may also rest on runs that weren't added for it."]}}